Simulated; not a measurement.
{"series": "Pairs of Y on a site of Ge with a defect on a site of Ge in quartz-type GeO2, at the charge 0", "what_changes": "the partner", "about": "These values are gathered from the members' own records, and the series may have further members that aren't given here. A pair of members is compared in the methods that have both. The methods disagree on it if two put it in opposite orders, each by more than any stated margin, and it's otherwise too close to tell if one is within that margin. Signs are counted likewise. A percentage is null where the mean size is within the margin. Agreement between methods doesn't show that they're right.", "quantities": [{"quantity": "the relaxation volume, in Å³", "methods_and_checks": ["Plane-wave PAW DFT, from supercells' stresses, with each method on its own lattice. Against measurements, and as a share of their mean size, HSE06 missed the volumes of 12 dopants in Si, Ge, GaAs and diamond by 20% on average, the pressure shifts of 16 levels in Si, Ge, GaAs and InP by 19%, and the traceless dipoles of 6 defects in Si and diamond by 26%, with every clear sign right. Most of those levels' shifts are largely the band's own. No other host was checked, and so no oxide or nitride."], "members": [{"member": "Al on a site of Ge", "HSE06": 14.8, "DD-r²SCAN": 16.1, "r²SCAN": 18.0, "HSEsol": 15.5}, {"member": "P on a site of Ge", "HSE06": 18.3, "DD-r²SCAN": 16.5, "r²SCAN": 14.9}, {"member": "Y on a site of Ge", "note": "This volume probably depends on the supercell.", "HSE06": 23.0, "DD-r²SCAN": 20.5, "r²SCAN": 20.8}], "agreement": {"margin": 0.7, "all methods": {"on_each_member's_sign": {"agree": 3, "disagree": 0}, "on_each_pair's_order": {"agree": 2, "disagree": 1}}, "DD-r²SCAN against HSE06": {"on_each_member's_sign": {"agree": 3, "disagree": 0}, "on_each_pair's_order": {"agree": 2, "disagree": 0, "too_close_to_tell": 1}, "mean_difference": -1.0, "mean_absolute_difference_as_percent_of_the_mean_size": 10.0, "mean_absolute_difference_in_changes_between_members_as_percent_of_their_mean_size": 46.3}, "r²SCAN against HSE06": {"on_each_member's_sign": {"agree": 3, "disagree": 0}, "on_each_pair's_order": {"agree": 2, "disagree": 1}, "mean_difference": -0.8, "mean_absolute_difference_as_percent_of_the_mean_size": 15.7, "mean_absolute_difference_in_changes_between_members_as_percent_of_their_mean_size": 80.5}}}]}